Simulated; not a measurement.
{"series": "The 180° wall on (10-10), the zigzag inversion boundary IDB*, in AlN alloyed with Y and B in the ratio 1:1, in arrangement 1", "what_changes": "the share of its Al that is replaced", "about": "These values are gathered from the members' own records, and the series may have further members that aren't given here. A pair of members is compared in the methods that have both. The methods disagree on it if two put it in opposite orders, each by more than any stated margin, and it's otherwise too close to tell if one is within that margin. Signs are counted likewise. A percentage is null where the mean size is within the margin. Agreement between methods doesn't show that they're right.", "quantities": [{"quantity": "the wall's energy, in mJ/m²", "methods_and_checks": ["Plane-wave PAW DFT at 0 K in the DFT code. The structures are r²SCAN+rVV10's, and the other methods are single points on those, scaled to their own lattices. No directly measured wall energy was found to check these against."], "members": [{"member": "7.4%", "r²SCAN+rVV10": 234.0, "r²SCAN": 222.0, "PBEsol": 229.0, "LDA": 242.0, "HSE06": 224.0}, {"member": "16.7%", "note": "As those two cells relaxed, 1 of their 108 rows moved by over a third of a reversal, so the walls aren't all flat.", "r²SCAN+rVV10": 230.0, "r²SCAN": 214.0, "PBEsol": 234.0, "LDA": 253.0, "HSE06": 218.0}], "agreement": {"margin": 10.0, "all methods": {"on_each_member's_sign": {"agree": 2, "disagree": 0}, "on_each_pair's_order": {"agree": 0, "disagree": 0, "too_close_to_tell": 1}}, "r²SCAN against r²SCAN+rVV10": {"on_each_member's_sign": {"agree": 2, "disagree": 0}, "on_each_pair's_order": {"agree": 0, "disagree": 0, "too_close_to_tell": 1}, "mean_difference": -14.0, "mean_absolute_difference_as_percent_of_the_mean_size": 6.0, "mean_absolute_difference_in_changes_between_members_as_percent_of_their_mean_size": null}, "PBEsol against r²SCAN+rVV10": {"on_each_member's_sign": {"agree": 2, "disagree": 0}, "on_each_pair's_order": {"agree": 0, "disagree": 0, "too_close_to_tell": 1}, "mean_difference": -0.5, "mean_absolute_difference_as_percent_of_the_mean_size": 1.9, "mean_absolute_difference_in_changes_between_members_as_percent_of_their_mean_size": null}, "LDA against r²SCAN+rVV10": {"on_each_member's_sign": {"agree": 2, "disagree": 0}, "on_each_pair's_order": {"agree": 0, "disagree": 0, "too_close_to_tell": 1}, "mean_difference": 15.5, "mean_absolute_difference_as_percent_of_the_mean_size": 6.7, "mean_absolute_difference_in_changes_between_members_as_percent_of_their_mean_size": null}, "HSE06 against r²SCAN+rVV10": {"on_each_member's_sign": {"agree": 2, "disagree": 0}, "on_each_pair's_order": {"agree": 0, "disagree": 0, "too_close_to_tell": 1}, "mean_difference": -11.0, "mean_absolute_difference_as_percent_of_the_mean_size": 4.7, "mean_absolute_difference_in_changes_between_members_as_percent_of_their_mean_size": null}}}, {"quantity": "the mean barrier to one step of the wall, in mJ/m²", "methods_and_checks": ["Plane-wave PAW DFT at 0 K in the DFT code. The structures are r²SCAN+rVV10's, and the other methods are single points on those, scaled to their own lattices. These barriers are for a periodic cell, and none has been checked against a measurement. In AlN eight defects' effects on one changed by 100% of their mean size, on average, in a cell of twice the area. The wall was held flat, so that all the rows of atoms in one plane reverse together. A wall that moves row by row meets lower barriers."], "members": [{"member": "7.4%", "r²SCAN+rVV10": 524.0, "r²SCAN": 523.0, "PBEsol": 481.0, "LDA": 507.0, "HSE06": 519.0}, {"member": "16.7%", "note": "As those two cells relaxed, 1 of their 108 rows moved by over a third of a reversal, so the walls aren't all flat.", "r²SCAN+rVV10": 544.0, "r²SCAN": 547.0, "PBEsol": 491.0, "LDA": 511.0, "HSE06": 542.0}], "agreement": {"margin": 10.0, "all methods": {"on_each_member's_sign": {"agree": 2, "disagree": 0}, "on_each_pair's_order": {"agree": 0, "disagree": 0, "too_close_to_tell": 1}}, "r²SCAN against r²SCAN+rVV10": {"on_each_member's_sign": {"agree": 2, "disagree": 0}, "on_each_pair's_order": {"agree": 1, "disagree": 0}, "mean_difference": 1.0, "mean_absolute_difference_as_percent_of_the_mean_size": 0.4, "mean_absolute_difference_in_changes_between_members_as_percent_of_their_mean_size": 20.0}, "PBEsol against r²SCAN+rVV10": {"on_each_member's_sign": {"agree": 2, "disagree": 0}, "on_each_pair's_order": {"agree": 0, "disagree": 0, "too_close_to_tell": 1}, "mean_difference": -48.0, "mean_absolute_difference_as_percent_of_the_mean_size": 9.0, "mean_absolute_difference_in_changes_between_members_as_percent_of_their_mean_size": 50.0}, "LDA against r²SCAN+rVV10": {"on_each_member's_sign": {"agree": 2, "disagree": 0}, "on_each_pair's_order": {"agree": 0, "disagree": 0, "too_close_to_tell": 1}, "mean_difference": -25.0, "mean_absolute_difference_as_percent_of_the_mean_size": 4.7, "mean_absolute_difference_in_changes_between_members_as_percent_of_their_mean_size": 80.0}, "HSE06 against r²SCAN+rVV10": {"on_each_member's_sign": {"agree": 2, "disagree": 0}, "on_each_pair's_order": {"agree": 1, "disagree": 0}, "mean_difference": -3.5, "mean_absolute_difference_as_percent_of_the_mean_size": 0.7, "mean_absolute_difference_in_changes_between_members_as_percent_of_their_mean_size": 15.0}}}]}